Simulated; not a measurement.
{"series": "Paramagnetic pairs with In on a site of Ga in wurtzite GaN, at the charge -1", "what_changes": "its partner (a small v is a vacancy)", "about": "These values are gathered from the members' own records, and the series may have further members that aren't given here. A pair of members is compared in the methods that have both. The methods disagree on it if two put it in opposite orders, each by more than any stated margin, and it's otherwise too close to tell if one is within that margin. Signs are counted likewise. A percentage is null where the mean size is within the margin. Agreement between methods doesn't show that they're right.", "quantities": [{"quantity": "the principal hyperfine coupling of ⁶⁹Ga, for the shell and along the axis where it's largest in HSE06, in MHz", "methods_and_checks": ["These are calculated by DFT in VASP, in HSE06, a dielectric-dependent PBE0, r²SCAN and PBEsol, all at HSE06's static structure, with no spin–orbit coupling. Even in the hybrids, a small isotropic part can be off by tens of per cent or more for that reason, as each record's tests on radicals show. Each cell has one k-point. For the same spin density a coupling goes as 1/S. Against measured couplings, HSE06's median error in size was 7% for nuclei other than transition-metal guests' own, which passed our check, and 39% for those, which missed it: d³ and d⁵ ions were too small, and the d⁷ and d⁸ ions of Co, Ni and Cu too large."], "members": [{"member": "Li_Ga, S = 1/2", "HSE06": -93.9, "DD-PBE0": -89.1, "r²SCAN": -91.8, "PBEsol": -67.7}, {"member": "Mn_Ga, S = 5/2", "HSE06": 11.3, "DD-PBE0": 12.1, "r²SCAN": 13.7, "PBEsol": 15.6}, {"member": "v_Ga, S = 1", "HSE06": -51.9, "DD-PBE0": -49.5, "r²SCAN": -51.7, "PBEsol": -42.3}], "agreement": {"margin": 1.0, "all methods": {"on_each_member's_sign": {"agree": 3, "disagree": 0}, "on_each_pair's_order": {"agree": 3, "disagree": 0}}, "DD-PBE0 against HSE06": {"on_each_member's_sign": {"agree": 3, "disagree": 0}, "on_each_pair's_order": {"agree": 3, "disagree": 0}, "mean_difference": 2.67, "mean_absolute_difference_as_percent_of_the_mean_size": 5.1, "mean_absolute_difference_in_changes_between_members_as_percent_of_their_mean_size": 3.8}, "r²SCAN against HSE06": {"on_each_member's_sign": {"agree": 3, "disagree": 0}, "on_each_pair's_order": {"agree": 3, "disagree": 0}, "mean_difference": 1.57, "mean_absolute_difference_as_percent_of_the_mean_size": 3.0, "mean_absolute_difference_in_changes_between_members_as_percent_of_their_mean_size": 2.1}, "PBEsol against HSE06": {"on_each_member's_sign": {"agree": 3, "disagree": 0}, "on_each_pair's_order": {"agree": 3, "disagree": 0}, "mean_difference": 13.4, "mean_absolute_difference_as_percent_of_the_mean_size": 25.5, "mean_absolute_difference_in_changes_between_members_as_percent_of_their_mean_size": 20.8}}}, {"quantity": "the principal hyperfine coupling of ¹⁴N, for the shell and along the axis where it's largest in HSE06, in MHz", "methods_and_checks": ["These are calculated by DFT in VASP, in HSE06, a dielectric-dependent PBE0, r²SCAN and PBEsol, all at HSE06's static structure, with no spin–orbit coupling. Even in the hybrids, a small isotropic part can be off by tens of per cent or more for that reason, as each record's tests on radicals show. Each cell has one k-point. For the same spin density a coupling goes as 1/S. Against measured couplings, HSE06's median error in size was 7% for nuclei other than transition-metal guests' own, which passed our check, and 39% for those, which missed it: d³ and d⁵ ions were too small, and the d⁷ and d⁸ ions of Co, Ni and Cu too large."], "members": [{"member": "Li_Ga, S = 1/2", "HSE06": 102.0, "DD-PBE0": 95.5, "r²SCAN": 115.0, "PBEsol": 64.9}, {"member": "Mn_Ga, S = 5/2", "HSE06": 2.16, "DD-PBE0": 2.27, "r²SCAN": 3.41, "PBEsol": 2.46}, {"member": "v_Ga, S = 1", "HSE06": 57.2, "DD-PBE0": 54.3, "r²SCAN": 66.2, "PBEsol": 41.5}], "agreement": {"margin": 1.0, "all methods": {"on_each_member's_sign": {"agree": 3, "disagree": 0}, "on_each_pair's_order": {"agree": 3, "disagree": 0}}, "DD-PBE0 against HSE06": {"on_each_member's_sign": {"agree": 3, "disagree": 0}, "on_each_pair's_order": {"agree": 3, "disagree": 0}, "mean_difference": -3.1, "mean_absolute_difference_as_percent_of_the_mean_size": 5.9, "mean_absolute_difference_in_changes_between_members_as_percent_of_their_mean_size": 6.6}, "r²SCAN against HSE06": {"on_each_member's_sign": {"agree": 3, "disagree": 0}, "on_each_pair's_order": {"agree": 3, "disagree": 0}, "mean_difference": 7.75, "mean_absolute_difference_as_percent_of_the_mean_size": 14.4, "mean_absolute_difference_in_changes_between_members_as_percent_of_their_mean_size": 11.8}, "PBEsol against HSE06": {"on_each_member's_sign": {"agree": 3, "disagree": 0}, "on_each_pair's_order": {"agree": 3, "disagree": 0}, "mean_difference": -17.5, "mean_absolute_difference_as_percent_of_the_mean_size": 32.9, "mean_absolute_difference_in_changes_between_members_as_percent_of_their_mean_size": 37.5}}}]}